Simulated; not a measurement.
{"formula": "NaVOF4", "space_group": "P2_1/c", "property": "effective masses", "method": {"name": "r²SCAN without spin–orbit coupling or phonons, as the bare bands' conductivity masses, averaged over each edge's carriers at 300 K", "program": "The DFT code and BoltzTraP2 26.3.1"}, "notes": ["A carrier's mass is the harmonic mean over directions.", "The distance to the next band is the least at one k-point, among the states within 0.1 eV of the edge.", "A density-of-states mass gives the effective density of states at 300 K, and can lie under the conductivity mass where a band isn't parabolic.", "Values are capped at 50 mₑ. A heavier mass is only rough, and the interpolation's noise can make it far too light.", "Coordinates of k are in the reciprocal axes of the conventional cell.", "The remaining notes are on the crystal's structure and ground state.", "In a chromate or an alkali metal's vanadate, the gap in r²SCAN can be too wide, as four were by 15 to 23% in our tests."], "caution": "Some of these results are doubtful; see the notes after them.", "structure": {"cell": {"a": 5.612, "b": 5.009, "c": 13.407, "beta": 101.17}, "sites": [["Na", "4e", 0.1668, 0.1358, 0.3722], ["V", "4e", 0.3279, 0.1269, 0.144], ["O", "4e", 0.1656, 0.6104, 0.5938], ["F", "4e", 0.1073, 0.1869, 0.7007], ["F", "4e", 0.289, 0.1318, 0.5433], ["F", "4e", 0.3795, 0.5434, 0.3814], ["F", "4e", 0.432, -0.0059, 0.2746]], "relaxed_in": "r²SCAN", "starting_structure": "a guess, made by putting other elements into another crystal's structure, and relaxing or resizing it with learned potentials"}, "values": {"electron_mass_mₑ": "over 50", "electron_masses_by_direction_mₑ": {"at 7° from [10−1]": "over 50", "along b": "over 50", "at 28° from the normal to the bc plane": "over 50"}, "electron_density_of_states_mass_mₑ": 45, "effective_density_of_conduction_states_at_300_K_per_cm3": 7.5e+21, "conduction_bottom_at": "near k = (0, 0.26, 0)", "distance_to_the_next_conduction_band_eV": 0.0, "hole_mass_mₑ": 9.9, "hole_masses_by_direction_mₑ": {"along b": 5.9, "at 31° from [101]": 9.9, "at 14° from [10−1]": 29}, "hole_density_of_states_mass_mₑ": 8.9, "effective_density_of_valence_states_at_300_K_per_cm3": 6.6e+20, "valence_top_at": "zone-boundary point k = (0.5, 0, 0)", "distance_to_the_next_valence_band_eV": 0.0}, "ground_state": {"method": "r²SCAN", "program": "dft", "energy_above_hull_meV_per_atom": 0, "magnetic_order": "none"}, "notes_on_the_results": {"notes": ["Electrons, whose edge lies at a point near k = (0, 0.26, 0): 140 mₑ at 7° from [10−1], 230 along b and 320 at 28° from the normal to the bc plane, with a harmonic mean of 200. Their density-of-states mass, with all bands and valleys, is 44.8 mₑ. At the edge's own wavevector, the next band lies 0.03 eV higher. Among the states within 0.1 eV of the edge, that vertical distance falls to zero.", "A check of the slopes at some points suggests that the interpolation makes the electrons about 10% too heavy."], "on_the_method": {"known_error": "We have no test on bands as narrow as its electrons' and holes', whose masses depend strongly on the functional, and whose real carriers often hop as small polarons."}}, "run_times": {"this_property": ["r²SCAN single point with band energies, 5 runs (28 atoms, 32 k-points): from 7 s (bands at 12 k-points) to 90 s (bands at 320 k-points) on 16 vCPUs (Intel Xeon), summing to 3.2 min.", "r²SCAN single point with band energies (28 atoms, 32 k-points, bands at 1 k-point): 13 s on 4 vCPUs (Intel Xeon).", "BoltzTraP2, band interpolation and Boltzmann transport (28 atoms, 12 bands, 216 irreducible k-points): 6 s on 4 vCPUs (Intel Xeon).", "Together these used 52 vCPU-minutes."]}}